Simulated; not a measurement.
{"formula": "V3As2", "space_group": "C2/m", "property": "orbital make-up of the electronic states", "method": {"name": "r²SCAN, with Löwdin's projections of the states", "program": "our DFT code", "known_error": "In our tests on 61 crystals, our DFT code and VASP agreed within 0.05 eV on a centre and 1 point on a share nine times in ten, but another choice of orbitals often changes a share by 10 to 60% of itself, and typically moves a centre by 0.1 eV, or by 0.3 for an early metal's d and 0.7 for a metal's p."}, "notes": ["Our DFT code projects the states on free atoms' orbitals, made orthogonal by Löwdin's method, and our own script averages over energy, so counts and shares are approximate.", "A shell's centre is the mean energy of the middle 80% of its filled states, over all its element's atoms, and its marks are the means around their 10% and 90% points. Its count includes its share of the bonds, so a formally empty shell has one too.", "Energies are from the Fermi level, and states are counted down to −17 eV. A shell may have gaps between its marks, so its centre is a mean and needn't be a level. Weight in a distant band can pull a mark far out, and the centre too.", "Densities of states are of both spins, and are converged to about 5%, except beside narrow peaks and in dips. Those at the Fermi level are averaged over about 0.1 eV, so beside a steep edge they take in its tail.", "The rest of the states lies in shells that aren't named, such as most elements' outer s, or in no orbital, as between the atoms. Most metals' empty p shells aren't projected on, so their neighbours' counts and shares take in part of that weight.", "The remaining notes are on the crystal's structure and ground state.", "r²SCAN can give a metal moments that are too large, or that the real one lacks, and can choose the wrong order.", "r²SCAN's large moments on V made several metals' volumes over 5% too large in our tests."], "structure": {"cell": {"a": 13.179, "b": 3.351, "c": 9.252, "beta": 131.83}, "sites": [["V", "2a", 0, 0, 0], ["V", "2d", 0, 0.5, 0.5], ["V", "4i", 0.1107, 0, 0.4165], ["V", "4i", 0.1987, 0, 0.8223], ["As", "4i", 0.2429, 0, 0.315], ["As", "4i", 0.4407, 0, 0.1575]], "relaxed_in": "r²SCAN", "starting_structure": "a guess, made by putting other elements into another crystal's structure, and relaxing or resizing it with learned potentials"}, "values": {"filled_shells": {"V 3d": {"electrons_per_atom": 4.0, "centre_eV": -1.91, "lower_mark_eV": -4.8, "upper_mark_eV": -0.4}, "As 4s": {"electrons_per_atom": 1.6, "centre_eV": -12.0, "lower_mark_eV": -12.9, "upper_mark_eV": -9.6}, "As 4p": {"electrons_per_atom": 3.9, "centre_eV": -4.17, "lower_mark_eV": -6.0, "upper_mark_eV": -2.2}}, "states_at_the_fermi_level_per_eV_per_atom": 0.46, "mean_states_per_eV_per_atom_in_ranges_from_the_fermi_level": {"−1.5 to 0 eV": 0.84, "−0.3 to 0 eV": 0.58, "0 to 0.3 eV": 0.37, "0 to 1.5 eV": 0.82}, "shares_at_the_fermi_level_percent": {"V 3d": 87, "As 4p": 8, "As 4s": 1, "the rest": 4}, "states_at_the_fermi_level_per_eV_per_atom_of_its_element": {"V 3d": 0.67, "As 4s": 0.006, "As 4p": 0.095}}, "ground_state": {"method": "r²SCAN", "program": "our DFT code", "energy_above_hull_meV_per_atom": 2, "magnetic_order": "antiferromagnetic"}, "notes_on_the_results": {"notes": ["Within 1.5 eV of the Fermi level the density of states, per eV and atom and averaged over about 0.1 eV, is highest (1.36) at the lower end of that range. Within 1.5 eV of the Fermi level it is lowest (0.36) at +0.20 eV."]}, "run_times": {"this_property": ["Our DFT code, r²SCAN single point with density of states (20 atoms, 176 k-points, 980-point k-mesh for the density of states, spin-polarised): 6.8 min on 16 vCPUs (Intel Xeon)."]}}